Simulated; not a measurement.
{"property": "how strain changes a point defect's energies", "host": "diamond", "formula": "C", "defect": "Al on a site of C paired with Ge on a site of C", "symbol": "Al_C–Ge_C", "method": "Plane-wave PAW DFT, in a supercell of 256 sites with one k-point away from Γ, Gaussian smearing of 0.01 eV and no symmetry, at 0 K and without vibrations, dispersion or spin–orbit coupling. Each charge starts from its own lowest site, structure and spin, which a search of many sites, rebonded shapes and random moves had found in r²SCAN and HSE06, without strain and with an older build. Other low shapes or spins were tried again here, and any that came lower was taken. HSE06 relaxed the atoms to 0.005 eV/Å without strain, and to 0.01 at each strain of the series. DD-r²SCAN and r²SCAN each moved the atoms again, without strain. Each method has its own lattice and elastic constants, and its cutoff's middle is 390 eV in HSE06, 450 eV in DD-r²SCAN and 450 eV in r²SCAN. DD-r²SCAN is a dielectric-dependent global hybrid on r²SCAN, whose 17.3% of exact exchange is the inverse of r²SCAN's optical permittivity. G₀W₀ gives only the slope of the host's gap, on r²SCAN's orbitals and lattice and among 6×6×6 k-points. Each relaxed cell was searched for lower electronic states, with an open shell's net spin held. A strained one starts from the unstrained structure and magnetic order, so another form may come lower under strain. Dipoles come from the stress less the perfect supercell's, averaged over the defect's own symmetry. Charged formation energies have Kumagai and Oba's correction, with r²SCAN's static permittivity and its slope in the strain. Their dipoles take the band edge's own slope, in place of the program's estimated offset.", "known_error": "Against measurements, and as a share of their mean size, HSE06 missed the volumes of 12 dopants in Si, Ge, GaAs and diamond by 20% on average, the pressure shifts of 16 levels in Si, Ge, GaAs and InP by 19%, and the traceless dipoles of 6 defects in Si and diamond by 26%, with every clear sign right. Most of those levels' shifts are largely the band's own. No other host was checked, and so no oxide or nitride.", "definitions": "Strain and stress are positive in tension. The conventional cell's a lies along x and its b in the plane of x and y, and tensors are listed as xx, yy, zz, yz, xz and xy. The elastic dipole is minus the formation energy's slope in the strain, with the atoms' chemical potentials fixed. The relaxation volume is that energy's slope in the pressure, where 1 Å³ is 6.24 meV/GPa. It's the crystal's change of volume at a fixed number of sites. An atom's listed neighbours are only its nearest, and may leave out bonds that are over about a tenth longer. A charged defect's values depend on where its electrons go, and have the Fermi level tied to the valence band's top unless they name the conduction band. Where a strain splits either edge, dipoles and slopes take its mean, while the series takes the highest valence state and the lowest conduction one. Under biaxial strain the crystal is a film on the named plane with a free face, and under uniaxial stress a bar along the named direction with free sides, both by linear elasticity. Slopes are for the printed orientation under each equivalent plane or direction. The series takes at each sign the one that lowers the energy most, as if the defect could turn. Each charge is oriented and turned by itself, so the difference of two charges' printed slopes needn't be a level's.", "notes": ["At the charge 0: In the search this pair lay above its separated parts at every Fermi level, so it isn't bound, and would last only while they can't move.", "At the charge -1: In the search this pair lay above its separated parts at every Fermi level, so it isn't bound, and would last only while they can't move."], "host_crystal": {"space_group": "Fd-3m", "a_b_c_Å": {"HSE06": [3.545, 3.545, 3.545], "DD-r²SCAN": [3.546, 3.546, 3.546], "r²SCAN": [3.56, 3.56, 3.56]}, "volume_per_atom_Å3": {"HSE06": 5.57, "DD-r²SCAN": 5.57, "r²SCAN": 5.64}, "bulk_modulus_GPa": {"HSE06": 471, "DD-r²SCAN": 471, "r²SCAN": 451}, "elastic_constants_in_HSE06_GPa": {"C11": 1138, "C12": 137, "C44": 609}, "band_gap_eV": {"HSE06": 5.33, "DD-r²SCAN": 5.62, "r²SCAN": 4.36}, "gap_under_pressure_meV_per_GPa": {"HSE06": 5.3, "DD-r²SCAN": 5.4, "r²SCAN": 5.1, "G₀W₀": 6.2}, "dipole_to_add_per_unit_charge_for_the_conduction_band_in_HSE06_eV": [2.5, 2.5, 2.5, 0.0, 0.0, 0.0]}, "states": [{"charge": 1, "net_spin_μB": 0, "structure_in_HSE06": {"point_group_within_0.04_Å": "3m", "in_words": "One Al lies between the sites, with 6 C at 1.77 to 1.89 Å and 1 Ge at 2.25 Å. One Ge has 3 C at 1.82 Å and 1 Al at 2.25 Å, and lies 0.28 Å from a site of C, which in the perfect crystal has 4 neighbours at a mean 1.53 Å. A site of C, which in the perfect crystal has 4 neighbours at a mean 1.53 Å, is empty, with 1 Ge at 1.26 Å and 3 C at 1.75 Å from its middle.", "nearest_atoms_Å": ["Al 0.62 0.62 0.62", "Ge -0.67 -0.68 -0.68", "C -1.06 1.00 1.00", "C 1.00 1.00 -1.06", "C 1.00 -1.06 1.00", "C 0.21 -1.80 -1.80", "C -1.80 0.21 -1.80", "C -1.80 -1.80 0.21", "C -0.01 1.88 1.88", "C 1.88 1.88 -0.01", "C 1.88 -0.01 1.88"]}, "Bader_charges_and_volumes_in_HSE06": "Al +2.48 e and 2.7 Å³; Ge +1.63 e and 7.7 Å³", "elastic_dipole_eV": {"HSE06": [50.8, 50.8, 50.8, -15.3, -15.3, -15.3], "DD-r²SCAN": [50.9, 50.9, 50.9, -15.4, -15.4, -15.4], "r²SCAN": [50.0, 50.0, 50.0, -14.9, -14.9, -14.9]}, "relaxation_volume_Å3": {"HSE06": 17.3, "DD-r²SCAN": 17.3, "r²SCAN": 17.8}, "relaxation_volume_with_the_Fermi_level_at_the_conduction_band_Å3": {"HSE06": 18.1, "DD-r²SCAN": 18.2, "r²SCAN": 18.6}, "slopes_of_the_formation_energy": {"meV_per_%_of_biaxial_strain": {"(0 0 1), (0 1 0), (1 0 0)": {"HSE06": -893, "DD-r²SCAN": -905, "r²SCAN": -893}}, "meV_per_%_of_strain_under_uniaxial_stress": {"[1 1 0], [0 1 1], [1 0 1]": {"HSE06": -288, "DD-r²SCAN": -292, "r²SCAN": -290}, "[1 -1 0], [1 0 -1], [0 1 -1]": {"HSE06": -597, "DD-r²SCAN": -604, "r²SCAN": -591}}}}, {"charge": 0, "net_spin_μB": 1, "structure_in_HSE06": {"point_group_within_0.04_Å": "3m", "in_words": "One Al lies between the sites, with 3 C at 1.74 Å, 3 C at 2.05 Å and 1 Ge at 2.15 Å. One Ge has 3 C at 1.79 Å and 1 Al at 2.15 Å, and lies on a site of C, which in the perfect crystal has 4 neighbours at a mean 1.53 Å. A site of C, which in the perfect crystal has 4 neighbours at a mean 1.53 Å, is empty, with 1 Ge at 1.43 Å and 3 C at 1.81 to 1.82 Å from its middle. The largest moments, in μB, are 0.32 on Ge and 0.11 on Al.", "nearest_atoms_Å": ["Al 0.55 0.55 0.55", "Ge -0.69 -0.69 -0.69", "C -0.97 1.16 1.16", "C 1.16 1.16 -0.97", "C 1.16 -0.97 1.16", "C 0.28 -1.75 -1.75", "C -1.75 0.28 -1.75", "C -1.75 -1.75 0.28", "C 0.08 1.97 1.97", "C 1.97 1.97 0.08", "C 1.97 0.08 1.97"]}, "Bader_charges_and_volumes_in_HSE06": "Al +2.43 e and 2.8 Å³; Ge +1.13 e and 9.0 Å³", "elastic_dipole_eV": {"HSE06": [56.3, 56.3, 56.3, -11.3, -11.3, -11.3], "DD-r²SCAN": [56.4, 56.4, 56.4, -11.6, -11.6, -11.6], "r²SCAN": [55.1, 55.1, 55.1, -11.2, -11.2, -11.2]}, "relaxation_volume_Å3": {"HSE06": 19.1, "DD-r²SCAN": 19.2, "r²SCAN": 19.6}, "slopes_of_the_formation_energy": {"meV_per_%_of_biaxial_strain": {"(0 0 1), (0 1 0), (1 0 0)": {"HSE06": -990, "DD-r²SCAN": -1003, "r²SCAN": -983}}, "meV_per_%_of_strain_under_uniaxial_stress": {"[1 1 0], [0 1 1], [1 0 1]": {"HSE06": -376, "DD-r²SCAN": -380, "r²SCAN": -372}, "[1 -1 0], [1 0 -1], [0 1 -1]": {"HSE06": -604, "DD-r²SCAN": -613, "r²SCAN": -598}}}}, {"charge": -1, "net_spin_μB": 0, "structure_in_HSE06": {"point_group_within_0.04_Å": "3m", "in_words": "One Ge has 3 C at 1.77 Å and 1 Al at 2.03 Å, and lies on a site of C, which in the perfect crystal has 4 neighbours at a mean 1.53 Å. One Al has 3 C at 1.74 Å and 1 Ge at 2.03 Å, and lies 0.46 Å from a site of C, which in the perfect crystal has 4 neighbours at a mean 1.53 Å. The host's other largest moves are C by 0.31 Å, C by 0.30 Å and C by 0.30 Å.", "nearest_atoms_Å": ["Ge -0.58 0.59 -0.58", "Al 0.58 -0.59 0.58", "C 1.38 -1.38 -0.75", "C -0.75 -1.38 1.38", "C 1.38 0.75 1.38", "C 0.45 1.60 -1.60", "C -1.60 -0.45 -1.60", "C -1.60 1.60 0.45"]}, "Bader_charges_and_volumes_in_HSE06": "Ge +0.68 e and 9.8 Å³; Al +2.39 e and 3.0 Å³", "elastic_dipole_eV": {"HSE06": [60.8, 60.8, 60.8, 4.0, -4.0, 4.0], "DD-r²SCAN": [61.2, 61.2, 61.2, 4.2, -4.2, 4.2], "r²SCAN": [59.6, 59.6, 59.6, 4.1, -4.1, 4.1]}, "relaxation_volume_Å3": {"HSE06": 20.7, "DD-r²SCAN": 20.8, "r²SCAN": 21.2}, "relaxation_volume_with_the_Fermi_level_at_the_conduction_band_Å3": {"HSE06": 19.9, "DD-r²SCAN": 20.0, "r²SCAN": 20.3}, "slopes_of_the_formation_energy": {"meV_per_%_of_biaxial_strain": {"(0 0 1), (0 1 0), (1 0 0)": {"HSE06": -1070, "DD-r²SCAN": -1089, "r²SCAN": -1063}}, "meV_per_%_of_strain_under_uniaxial_stress": {"[1 1 0], [1 0 -1], [0 1 1]": {"HSE06": -570, "DD-r²SCAN": -581, "r²SCAN": -567}, "[1 -1 0], [1 0 1], [0 1 -1]": {"HSE06": -489, "DD-r²SCAN": -497, "r²SCAN": -483}}}}], "levels": [{"transition": "(+1/0)", "above_the_valence_band_eV": {"HSE06": 2.58, "DD-r²SCAN": 2.67, "r²SCAN": 2.03}, "growth_of_its_distance_from_the_valence_band_meV_per_GPa": {"HSE06": 12, "DD-r²SCAN": 12, "r²SCAN": 11}, "growth_of_its_distance_from_the_conduction_band_meV_per_GPa": {"HSE06": -6, "DD-r²SCAN": -6, "r²SCAN": -6}}, {"transition": "(0/-1)", "above_the_valence_band_eV": {"HSE06": 3.13, "DD-r²SCAN": 3.29, "r²SCAN": 2.64}, "growth_of_its_distance_from_the_valence_band_meV_per_GPa": {"HSE06": 10, "DD-r²SCAN": 10, "r²SCAN": 10}, "growth_of_its_distance_from_the_conduction_band_meV_per_GPa": {"HSE06": -4, "DD-r²SCAN": -5, "r²SCAN": -5}}], "agreement_of_the_methods": "Each of the defect's volumes and slopes has 3 methods. Of the 18 that aren't close to zero, they agree on every sign, and their range is a median 2% of the largest size. They agree on the order of the charges' volumes.", "series_in_HSE06": {"hydrostatic_pressure": {"volume_change_%": [-1.5, 0.0, 1.5], "pressure_GPa": [7.27, 0.0, -6.85], "band_gap_eV": [5.365, 5.327, 5.29], "charge_+1": {"change_in_formation_energy_meV": [768, 0, -753], "the_same_at_the_conduction_band_meV": [807, 0, -790], "mean_distance_from_Al_to_its_6_nearest_C_Å": [1.82, 1.831, 1.841], "mean_distance_from_Ge_to_its_3_nearest_C_Å": [1.814, 1.82, 1.825]}, "charge_0": {"change_in_formation_energy_meV": [851, 0, -836], "mean_distance_from_Al_to_its_3_nearest_C_Å": [1.738, 1.744, 1.75], "mean_distance_from_Ge_to_its_3_nearest_C_Å": [1.782, 1.787, 1.792]}, "charge_-1": {"change_in_formation_energy_meV": [923, 0, -905], "mean_distance_from_Ge_to_its_3_nearest_C_Å": [1.765, 1.771, 1.778], "mean_distance_from_Al_to_its_3_nearest_C_Å": [1.735, 1.742, 1.75]}, "(+1/0)_above_the_valence_band_eV": [2.664, 2.581, 2.498], "(0/-1)_above_the_valence_band_eV": [3.199, 3.128, 3.059]}, "biaxial_strain_on_(0 0 1)_unless_another_is_named": {"strain_%": [-2.0, -1.0, 0.0, 1.0, 2.0], "stress_GPa": [-26.75, -12.89, 0.0, 11.97, 23.08], "volume_change_per_unit_strain": 1.76, "band_gap_eV": [5.068, 5.2, 5.327, 4.951, 4.59], "rise_of_the_valence_top_beyond_its_mean_slope_meV": [146, 69, 0, 130, 254], "what_spin–orbit_coupling_would_add_to_that_rise_meV": [0, 0, 0, -5, -5], "charge_+1": {"change_in_formation_energy_meV": [1930, 962, 0, -763, -1534], "the_same_at_the_conduction_band_meV": [1671, 835, 0, -1139, -2271], "mean_distance_from_Al_to_its_6_nearest_C_Å": [1.807, 1.819, 1.831, 1.843, 1.857], "mean_distance_from_Ge_to_its_3_nearest_C_Å": [1.806, 1.813, 1.82, 1.826, 1.832]}, "charge_0": {"change_in_formation_energy_meV": [1981, 990, 0, -990, -1979], "mean_distance_from_Al_to_its_3_nearest_C_Å": [1.729, 1.737, 1.744, 1.751, 1.759], "mean_distance_from_Ge_to_its_3_nearest_C_Å": [1.774, 1.781, 1.787, 1.793, 1.799]}, "charge_-1": {"change_in_formation_energy_meV": [2019, 1008, 0, -1196, -2375], "mean_distance_from_Ge_to_its_3_nearest_C_Å": [1.757, 1.764, 1.771, 1.779, 1.787], "mean_distance_from_Al_to_its_3_nearest_C_Å": [1.726, 1.734, 1.742, 1.751, 1.76]}, "(+1/0)_above_the_valence_band_eV": [2.632, 2.609, 2.581, 2.355, 2.136], "(0/-1)_above_the_valence_band_eV": [3.165, 3.145, 3.128, 2.922, 2.732]}, "uniaxial_stress_along_[1 1 0]_unless_another_is_named": {"strain_%": [-1.0, 0.0, 1.0], "stress_GPa": [-12.67, 0.0, 11.93], "volume_change_per_unit_strain": 0.87, "band_gap_eV": [5.246, 5.327, 5.129], "rise_of_the_valence_top_beyond_its_mean_slope_meV": [52, 0, 63], "what_spin–orbit_coupling_would_add_to_that_rise_meV": [-4, 0, -4], "charge_+1": {"direction": ["[1 1 0]", null, "[1 -1 0]"], "change_in_formation_energy_meV": [328, 0, -531], "the_same_at_the_conduction_band_meV": [247, 0, -729], "mean_distance_from_Al_to_its_6_nearest_C_Å": [1.826, 1.831, 1.838], "mean_distance_from_Ge_to_its_3_nearest_C_Å": [1.817, 1.82, 1.823]}, "charge_0": {"direction": ["[1 1 0]", null, "[1 -1 0]"], "change_in_formation_energy_meV": [370, 0, -603], "mean_distance_from_Al_to_its_3_nearest_C_Å": [1.743, 1.744, 1.75], "mean_distance_from_Ge_to_its_3_nearest_C_Å": [1.785, 1.787, 1.791]}, "charge_-1": {"direction": ["[1 -1 0]", null, "[1 1 0]"], "change_in_formation_energy_meV": [438, 0, -633], "mean_distance_from_Ge_to_its_3_nearest_C_Å": [1.769, 1.771, 1.777], "mean_distance_from_Al_to_its_3_nearest_C_Å": [1.74, 1.742, 1.749]}, "(+1/0)_above_the_valence_band_eV": [2.623, 2.581, 2.51], "(0/-1)_above_the_valence_band_eV": [3.196, 3.128, 3.098]}}, "run_times": ["r²SCAN relaxation and search for lower states of the perfect supercell, in the DFT code (256 atoms): 114 s on 8 vCPUs (AMD EPYC).", "r²SCAN relaxation, in the DFT code, 7 runs (256 atoms): 88 to 320 s each on 8 vCPUs (Intel Xeon).", "HSE06 relaxation and search for lower states of the perfect supercell, in the DFT code (256 atoms): 571 s on 8 vCPUs (AMD EPYC).", "HSE06 relaxation and search for lower states, in the DFT code, 3 runs (256 atoms): 24 to 37 s each on one H100.", "HSE06 relaxations and searches for lower states under strain of the perfect supercell, in the DFT code, 2 runs (256 atoms): 35 to 40 s each on one H200.", "HSE06 relaxations and searches for lower states under strain of the perfect supercell, in the DFT code, 2 runs (256 atoms): 37 to 60 s each on one H100.", "HSE06 relaxations and searches for lower states under strain, in the DFT code, 3 runs (256 atoms): 126 to 142 s each on one H100.", "DD-r²SCAN relaxation and search for lower states of the perfect supercell, in the DFT code (256 atoms): 37 s on one H200.", "DD-r²SCAN relaxation and search for lower states, in the DFT code, 3 runs (256 atoms): 31 to 38 s each on one H100.", "r²SCAN relaxation and search for lower states, in the DFT code, 3 runs (256 atoms): 169 to 617 s each on 8 vCPUs (Intel Xeon)."]}